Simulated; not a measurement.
{"series": "Wet etching by water, helped by NH₄⁺, with 3 further water molecules: Si–OSiH₃, with OH or CH₃ on the centre", "what_changes": "the number of CH₃ groups on the centre", "about": "These values are gathered from the members' own records, and the series may have further members that aren't given here. A pair of members is compared in the methods that have both. The methods disagree on it if two put it in opposite orders, each by more than any stated margin, and it's otherwise too close to tell if one is within that margin. Signs are counted likewise. A percentage is null where the mean size is within the margin. Agreement between methods doesn't show that they're right.", "quantities": [{"quantity": "the free-energy barrier at 25 °C, in kJ/mol, as the largest rise from the separate reactants, their complex or an intermediate", "methods_and_checks": ["Each cluster is a free molecule, whose name gives the bond that breaks after a dash, or as atoms 1 and 2 of its SMILES, and one step's rate isn't a film's etch rate. The functionals' values are def2-TZVPD single points by PySCF 2.15.1, in SMD water unless another continuum is named, on B3LYP-D4's structures, which a learned potential proposed, and with B3LYP-D4's vibrations. Any CCSD(T) is Psi4 1.11's DLPNO, with MP2's correction to the basis limit and ωB97M-V's solvation. The separate reactants are the cluster alone, and the etchant with its waters, each at 1 mol/L but for water, which is pure. Every method's barrier is along the path whose top is the lowest found by ωB97M-V, though it may start from a minimum beside that path, and every method's highest free energy is on that same path, which needn't be the lowest by the other methods. These calculations missed their check against measurements. ωB97M-V's barriers are 13 kJ/mol (17%) off on average for molecules in water, and order 49 of 53 clearly different pairs rightly, but its differences are about as far off as the measured ones are large. Against films' etch rates it's 27 kJ/mol (30%) off for Si, Ge and their compounds, and 44 (54%) too low for metals' oxides. It orders only 24 of 35 clear pairs of films rightly, and wrongly makes nitride faster than silica in dilute HF, and Ge slower than Si in H₂O₂.", "Water's own path also runs in such a bath, so a barrier above water's doesn't mean that this etchant slows the step."], "members": [{"member": "Si(OH)₃–OSiH₃", "note": "Associative.", "ωB97M-V": 95.0, "PBE0-D3(BJ)": 86.8, "r²SCAN-D4": 79.1, "LC-ωPBE-D3(BJ)": 93.9, "ωB97M-V in C-PCM": 104.3}, {"member": "Si(CH₃)(OH)₂–OSiH₃", "note": "Associative.", "ωB97M-V": 122.1, "PBE0-D3(BJ)": 109.1, "r²SCAN-D4": 96.4, "LC-ωPBE-D3(BJ)": 119.8, "ωB97M-V in C-PCM": 128.9}, {"member": "Si(CH₃)₃–OSiH₃", "note": "Direct.", "ωB97M-V": 128.5, "PBE0-D3(BJ)": 125.3, "r²SCAN-D4": 119.7, "LC-ωPBE-D3(BJ)": 131.7, "ωB97M-V in C-PCM": 132.1}], "agreement": {"margin": 4.0, "all methods": {"on_each_member's_sign": {"agree": 3, "disagree": 0}, "on_each_pair's_order": {"agree": 2, "disagree": 0, "too_close_to_tell": 1}}, "PBE0-D3(BJ) against ωB97M-V": {"on_each_member's_sign": {"agree": 3, "disagree": 0}, "on_each_pair's_order": {"agree": 3, "disagree": 0}, "mean_difference": -8.13, "mean_absolute_difference_as_percent_of_the_mean_size": 7.1, "mean_absolute_difference_in_changes_between_members_as_percent_of_their_mean_size": 29.3}, "r²SCAN-D4 against ωB97M-V": {"on_each_member's_sign": {"agree": 3, "disagree": 0}, "on_each_pair's_order": {"agree": 3, "disagree": 0}, "mean_difference": -16.8, "mean_absolute_difference_as_percent_of_the_mean_size": 14.6, "mean_absolute_difference_in_changes_between_members_as_percent_of_their_mean_size": 50.4}, "LC-ωPBE-D3(BJ) against ωB97M-V": {"on_each_member's_sign": {"agree": 3, "disagree": 0}, "on_each_pair's_order": {"agree": 3, "disagree": 0}, "mean_difference": -0.0667, "mean_absolute_difference_as_percent_of_the_mean_size": 1.9, "mean_absolute_difference_in_changes_between_members_as_percent_of_their_mean_size": 16.4}, "ωB97M-V in C-PCM against ωB97M-V": {"on_each_member's_sign": {"agree": 3, "disagree": 0}, "on_each_pair's_order": {"agree": 2, "disagree": 0, "too_close_to_tell": 1}, "mean_difference": 6.57, "mean_absolute_difference_as_percent_of_the_mean_size": 5.7, "mean_absolute_difference_in_changes_between_members_as_percent_of_their_mean_size": 17.0}}}, {"quantity": "the path's highest free energy above the separate reactants at 25 °C, in kJ/mol", "methods_and_checks": ["Each cluster is a free molecule, whose name gives the bond that breaks after a dash, or as atoms 1 and 2 of its SMILES, and one step's rate isn't a film's etch rate. The functionals' values are def2-TZVPD single points by PySCF 2.15.1, in SMD water unless another continuum is named, on B3LYP-D4's structures, which a learned potential proposed, and with B3LYP-D4's vibrations. Any CCSD(T) is Psi4 1.11's DLPNO, with MP2's correction to the basis limit and ωB97M-V's solvation. The separate reactants are the cluster alone, and the etchant with its waters, each at 1 mol/L but for water, which is pure. Every method's barrier is along the path whose top is the lowest found by ωB97M-V, though it may start from a minimum beside that path, and every method's highest free energy is on that same path, which needn't be the lowest by the other methods. These calculations missed their check against measurements. ωB97M-V's barriers are 13 kJ/mol (17%) off on average for molecules in water, and order 49 of 53 clearly different pairs rightly, but its differences are about as far off as the measured ones are large. Against films' etch rates it's 27 kJ/mol (30%) off for Si, Ge and their compounds, and 44 (54%) too low for metals' oxides. It orders only 24 of 35 clear pairs of films rightly, and wrongly makes nitride faster than silica in dilute HF, and Ge slower than Si in H₂O₂.", "Water's own path also runs in such a bath, so a barrier above water's doesn't mean that this etchant slows the step."], "members": [{"member": "Si(OH)₃–OSiH₃", "ωB97M-V": 95.0, "PBE0-D3(BJ)": 86.8, "r²SCAN-D4": 79.1, "LC-ωPBE-D3(BJ)": 93.9, "ωB97M-V in C-PCM": 104.3}, {"member": "Si(CH₃)(OH)₂–OSiH₃", "ωB97M-V": 122.1, "PBE0-D3(BJ)": 109.1, "r²SCAN-D4": 96.4, "LC-ωPBE-D3(BJ)": 119.8, "ωB97M-V in C-PCM": 128.9}, {"member": "Si(CH₃)₃–OSiH₃", "ωB97M-V": 128.5, "PBE0-D3(BJ)": 125.3, "r²SCAN-D4": 119.7, "LC-ωPBE-D3(BJ)": 131.7, "ωB97M-V in C-PCM": 132.1}], "agreement": {"margin": 4.0, "all methods": {"on_each_member's_sign": {"agree": 3, "disagree": 0}, "on_each_pair's_order": {"agree": 2, "disagree": 0, "too_close_to_tell": 1}}, "PBE0-D3(BJ) against ωB97M-V": {"on_each_member's_sign": {"agree": 3, "disagree": 0}, "on_each_pair's_order": {"agree": 3, "disagree": 0}, "mean_difference": -8.13, "mean_absolute_difference_as_percent_of_the_mean_size": 7.1, "mean_absolute_difference_in_changes_between_members_as_percent_of_their_mean_size": 29.3}, "r²SCAN-D4 against ωB97M-V": {"on_each_member's_sign": {"agree": 3, "disagree": 0}, "on_each_pair's_order": {"agree": 3, "disagree": 0}, "mean_difference": -16.8, "mean_absolute_difference_as_percent_of_the_mean_size": 14.6, "mean_absolute_difference_in_changes_between_members_as_percent_of_their_mean_size": 50.4}, "LC-ωPBE-D3(BJ) against ωB97M-V": {"on_each_member's_sign": {"agree": 3, "disagree": 0}, "on_each_pair's_order": {"agree": 3, "disagree": 0}, "mean_difference": -0.0667, "mean_absolute_difference_as_percent_of_the_mean_size": 1.9, "mean_absolute_difference_in_changes_between_members_as_percent_of_their_mean_size": 16.4}, "ωB97M-V in C-PCM against ωB97M-V": {"on_each_member's_sign": {"agree": 3, "disagree": 0}, "on_each_pair's_order": {"agree": 2, "disagree": 0, "too_close_to_tell": 1}, "mean_difference": 6.57, "mean_absolute_difference_as_percent_of_the_mean_size": 5.7, "mean_absolute_difference_in_changes_between_members_as_percent_of_their_mean_size": 17.0}}}]}